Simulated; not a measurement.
{"material": "Pm-3m CoGa(110) on Pbcm CaNb₂O₄(100)", "family": "metals on semiconductors and insulators", "design": {"substrate": "CaNb2O4", "film": "CoGa", "fit": 1}, "method": "One abrupt interface between two stoichiometric slabs in vacuum, at 0 K, with the film strained to the substrate. Indices are on the axes of each space group's standard setting. Each crystal was relaxed beforehand in r²SCAN+rVV10 in VASP. The learned potential PET-MAD ranked its faces and endings, and with D3 chose the arrangement, and but for magnetic metals and some other magnets set the film's thinning and inner displacements and each slab's far face, which DFT holds as they are. r²SCAN+rVV10 in our DFT code (PAW, 480 eV, dipole correction) relaxed up to 6 Å on each side of the interface, and the same atoms of each slab alone, for up to three pairs of endings. The values are those of the pair with the highest work of separation less the cost of its two cuts, which is the potential's less what the bare slabs gain in DFT. Band edges are those of the unstrained bulk crystals in HSE06, plus any spin–orbit shift from r²SCAN in VASP, lined up by the atoms' potentials in each slab's middle, and followed to the interface along any field there.", "check_against_measurements": {"summary": "The barriers were compared with published measurements on 249 pairs, whatever face was measured and with a pair's two barriers related by its measured gap, and were 0.45 eV off for electrons and 0.53 for holes (root mean square), with the largest misses on wide gaps. Their differences between two substrates under one metal beat predicting none, though for electrons only narrowly without the gaps of over 5 eV, but those between two metals on one substrate didn't: they were 0.44 eV off against 0.38, though 70% of those measured at 0.2 eV or more had the right sign. The works were compared with those of 62 pairs, mostly from liquid drops on ceramics or glass and then raised by 28% (the median by which the solid metals' calculated surface energies exceed their liquids' measured surface tensions), and were 0.76 J/m² too high on average, most of all on nitrides, SiC and diamond, and their differences were worse than predicting none (1.04 against 0.54 J/m²). The dipole is unchecked. Where two metals' barriers were calculated to differ by 0.65 eV or more, the measured difference was typically a third of that, so a ranking of metals is the calculation's, and may not hold in real contacts. The 25 electron barriers that were calculated at 0.6 eV or less, with 1.5 eV or more for holes, were 0.5 eV too low on average. About a fifth of the library was added after this comparison: most of its magnets, ordered alloys and semimetals, every crystal of over 24 atoms, and those with Pr, Nd or a noble gas. Eleven electron barriers with those metals, seven of them Cr's, were then 0.77 eV off, or 0.43 without Cr on BN, which was 2.2 eV too low. Three more were stopped unfinished.", "properties": {"electron barrier": {"bar": "missed, with an error in a change of substrate of 0.63 eV, against a bar of 0.40 and 1.31 for predicting no change", "least_change_taken_as_resolved": "0.65 eV"}, "hole barrier": {"bar": "missed, with an error in a change of substrate of 0.80 eV, against a bar of 0.40 and 1.71 for predicting no change", "least_change_taken_as_resolved": "0.8 eV"}}, "failed": {"a barrier's change between two metals on one substrate": "an error of 0.44 eV, against a bar of 0.40 and 0.38 for predicting no change", "work of separation": "an error in a change of 1.04 J/m², against a bar of 0.45 and 0.54 for predicting no change"}}, "known_limit": "Against measurements of liquid metals on crystals with a gap, this method's works of separation did worse than predicting no change. They are those of ideal, clean faces, and can be many times the measured ones, above all on diamond, SiC and nitrides.", "warnings": ["CoGa is taken to have no magnetic order, and so has no spin here, whether or not r²SCAN would give it a moment.", "Only those faces of CaNb₂O₄ that have small cells were tried, so it may have one of lower energy.", "Nothing tests how far the two crystals would react in time, or whether this interface could be grown. Other faces, endings or oxygen contents can give very different values."], "caution": "Some of these results are doubtful; see the notes after them.", "substrate": {"formula": "CaNb2O4", "space_group": "Pbcm", "lattice_lengths_A": [5.048, 11.88, 5.831], "face": "(100)", "cells_in_the_ending": 1, "outer_planes_before_relaxing": "Nb₂, O₄ at 0.8 Å, Ca₂Nb₂ at 2.4 Å (the cut goes through a plane of O₈, and leaves it partly filled, with O₄)", "on_the_relaxed_bare_face": "each element's outermost atom lies at a depth of 0.0 Å for Nb, 0.7 Å for O and 2.3 Å for Ca", "hse06_gap_eV": 2.09, "r2scan_rvv10_gap_without_spin_orbit_coupling_eV": 1.5, "spin_orbit_coupling_included": true, "bare_ionisation_energy_eV": 4.17, "bare_electron_affinity_eV": 2.08}, "film": {"formula": "CoGa", "space_group": "Pm-3m", "lattice_lengths_A": [2.836, 2.836, 2.836], "face": "(110)", "cells_in_the_ending": 1, "outer_planes_before_relaxing": "CoGa, CoGa at 2.0 Å", "on_the_relaxed_bare_face": "each element's outermost atom lies at a depth of 0.0 Å for Ga and 0.3 Å for Co", "note": "The lattice lengths are the unstrained crystal's, and the bare levels the strained film's.", "bare_work_function_eV": 4.99}, "fit": "6 cells of CoGa(110) on 1 of CaNb₂O₄(100), with [001] along [001], in 69.3 Å² and 212 atoms; the film is strained by +2.8% and −1.3% in the plane and −0.9% along its normal", "values": {"electron_barrier_eV": 1.73, "hole_barrier_eV": 0.36, "work_of_separation_J_per_m2": 1.81, "shortest_distance_across_A": 2.63, "interface_dipole_eV": 1.18}, "standard_errors": {"work_of_separation_J_per_m2": 0.04, "electron_barrier_eV": 0.1, "hole_barrier_eV": 0.1, "interface_dipole_eV": 0.36}, "definitions": {"electron_barrier_eV": "The substrate's conduction edge less the Fermi level.", "hole_barrier_eV": "The Fermi level less the substrate's valence edge.", "work_of_separation_J_per_m2": "The energy to part the interface into two relaxed slabs, with the film still strained.", "shortest_distance_across_A": "The shortest distance between an atom of the substrate and one of the film.", "interface_dipole_eV": "How far joining raises the film's levels against the substrate's, from where a common vacuum level puts them.", "standard_errors": "Rough allowances for tied endings, a field in a slab, charge in r²SCAN's bands or a semimetal's gap on the k-mesh. They aren't statistical, and leave out the method's own error."}, "search": ["the learned potential PET-MAD, with D3's dispersion, relaxed 32 placings of 2 pairs of endings, and has a work of separation of 1.79 J/m² for this one", "CaNb₂O₄ ends, before relaxing and in one cell of its face, in Nb₂, O₄ at 0.8 Å, Ca₂Nb₂ at 2.4 Å (the cut goes through a plane of O₈, and leaves it partly filled, with O₄)", "CoGa ends, before relaxing and in one cell of its face, in CoGa, CoGa at 2.0 Å"], "other_endings": ["in the same DFT with CaNb₂O₄ ending in Nb₂, O₄ at 0.8 Å, Ca₂ at 1.8 Å, Nb₂ at 2.5 Å (the cut goes through a plane of O₈, and leaves it partly filled, with O₄), which ranks 0.14 J/m² behind: electron barrier 1.88 eV, hole barrier 0.21 eV, dipole +1.89 eV and work of separation 1.89 J/m², with a bare ionisation energy of 3.31 eV for CaNb₂O₄ and Co–Nb nearest across (its joined cell's furthest atom, of Ga, moved 0.25 Å; less sure, for charge in r²SCAN's own bands and states deep in a bare slab's gap)", "another pair of endings ties with the first, in this ranking or in the potential's alone, so its values could have come first"], "bonding": "shortest distance across 2.63 Å (Co–Nb, the film's atom first); contacts within 1.17 times their covalent radii and 0.7 Å of both atoms' shortest: Co–Nb 5.8 per nm² at 2.63–2.64 Å, Ga–Nb 5.8 per nm² at 2.94 Å", "structure": {"cell_A": [[5.831, 0.0, 0.0], [0.0, 11.88, 0.0], [0.0, 0.0, 51.84]], "symbols": "Nb Nb O O O O Ca Ca Nb Nb O O O O O O O O Nb Nb Ca Ca Nb Nb O O O O O O O O Nb Nb Ca Ca Nb Nb O O O O O O O O Nb Nb Ca Ca Nb Nb O O O O O O O O Nb Nb Ca Ca Nb Nb O O O O O O O O Nb Nb Ca Ca Nb Nb O O O O O O O O Nb Nb Ca Ca Nb Nb O O O O O O O O Nb Nb Ca Ca Nb Nb O O O O O O O O Nb Nb Ca Ca Nb Nb O O O O O O O O Nb Nb Ca Ca O O O O Nb Nb Co Ga Co Ga Co Ga Co Ga Co Ga Co Ga Co Ga Co Ga Co Ga Co Ga Co Ga Co Ga Co Ga Co Ga Co Ga Co Ga Co Ga Co Ga Co Ga Co Ga Co Ga Co Ga Co Ga Co Ga Co Ga Co Ga Co Ga Co Ga Co Ga Co Ga Co Ga Co Ga Co Ga Co Ga Co Ga Co Ga", "substrate_atoms": 140, "positions_from_the_learned_potential_A": [[0.0, 8.91, 6.51], [2.92, 8.91, 6.51], [4.37, 7.62, 7.15], [1.46, 10.2, 7.15], [4.37, 10.25, 7.17], [1.46, 7.57, 7.17], [4.37, 0.11, 8.83], [1.46, 5.83, 8.82], [4.37, 8.88, 8.89], [1.46, 8.94, 8.89], [2.9, 1.63, 9.73], [0.01, 1.63, 9.73], [2.92, 4.32, 9.73], [5.82, 4.31, 9.73], [2.94, 10.24, 9.72], [5.81, 10.24, 9.72], [2.89, 7.58, 9.71], [0.02, 7.58, 9.71], [1.46, 3.02, 10.5], [4.37, 2.92, 10.5], [1.46, 11.85, 10.66], [4.37, 5.97, 10.66], [5.83, 8.91, 11.43], [2.91, 8.91, 11.43], [1.46, 1.71, 12.15], [4.37, 4.23, 12.15], [1.46, 4.27, 12.16], [4.38, 1.67, 12.16], [4.37, 7.6, 12.25], [1.46, 10.22, 12.25], [4.37, 10.18, 12.27], [1.46, 7.64, 12.26], [0.0, 2.97, 12.99], [2.92, 2.97, 12.99], [4.37, 0.04, 13.76], [1.46, 5.9, 13.76], [4.37, 8.87, 13.93], [1.46, 8.95, 13.93], [2.89, 1.64, 14.69], [0.03, 1.64, 14.69], [2.94, 4.3, 14.69], [5.8, 4.3, 14.69], [2.94, 10.24, 14.77], [5.8, 10.24, 14.77], [2.89, 7.58, 14.77], [0.03, 7.58, 14.77], [1.46, 3.01, 15.53], [4.37, 2.93, 15.53], [1.46, 11.84, 15.7], [4.37, 5.98, 15.7], [0.0, 8.91, 16.47], [2.92, 8.91, 16.47], [1.46, 1.7, 17.19], [4.37, 4.24, 17.19], [1.46, 4.28, 17.22], [4.37, 1.66, 17.22], [4.37, 7.6, 17.29], [1.46, 10.22, 17.29], [4.37, 10.18, 17.32], [1.46, 7.64, 17.32], [0.0, 2.97, 18.04], [2.92, 2.97, 18.04], [4.37, 0.04, 18.81], [1.46, 5.9, 18.81], [4.37, 8.87, 18.97], [1.46, 8.95, 18.97], [2.89, 1.64, 19.74], [0.03, 1.64, 19.74], [2.94, 4.3, 19.74], [5.8, 4.3, 19.74], [2.94, 10.24, 19.82], [5.8, 10.24, 19.82], [2.89, 7.58, 19.82], [0.03, 7.58, 19.82], [1.46, 3.01, 20.58], [4.37, 2.93, 20.58], [1.46, 11.84, 20.74], [4.37, 5.98, 20.74], [0.0, 8.91, 21.52], [2.92, 8.91, 21.52], [1.46, 1.7, 22.24], [4.37, 4.24, 22.24], [1.46, 4.28, 22.27], [4.37, 1.66, 22.27], [4.37, 7.6, 22.34], [1.46, 10.22, 22.34], [4.37, 10.18, 22.37], [1.46, 7.64, 22.37], [0.0, 2.97, 23.09], [2.92, 2.97, 23.09], [4.37, 0.04, 23.86], [1.46, 5.9, 23.86], [4.37, 8.87, 24.02], [1.46, 8.95, 24.02], [2.89, 1.64, 24.79], [0.03, 1.64, 24.79], [2.94, 4.3, 24.79], [5.8, 4.3, 24.79], [2.94, 10.24, 24.87], [5.8, 10.24, 24.87], [2.89, 7.58, 24.87], [0.03, 7.58, 24.87], [1.46, 3.01, 25.63], [4.37, 2.93, 25.63], [1.46, 11.84, 25.79], [4.37, 5.98, 25.79], [0.0, 8.91, 26.56], [2.92, 8.91, 26.56], [1.46, 1.7, 27.27], [4.37, 4.24, 27.27], [1.46, 4.28, 27.29], [4.37, 1.66, 27.29], [4.37, 7.62, 27.4], [1.46, 10.2, 27.4], [4.37, 10.16, 27.42], [1.46, 7.65, 27.41], [5.83, 2.97, 28.1], [2.91, 2.97, 28.11], [4.37, 0.03, 28.91], [1.46, 5.91, 28.92], [4.37, 8.86, 29.08], [1.46, 8.96, 29.08], [2.89, 1.64, 29.79], [0.03, 1.64, 29.79], [2.95, 4.31, 29.79], [5.8, 4.31, 29.79], [2.92, 10.25, 29.84], [5.82, 10.25, 29.84], [2.91, 7.58, 29.85], [0.01, 7.58, 29.85], [1.46, 3.01, 30.61], [4.37, 2.94, 30.61], [1.45, 11.74, 30.91], [4.37, 6.09, 30.92], [1.46, 1.71, 32.25], [4.37, 4.23, 32.25], [1.46, 4.21, 32.27], [4.37, 1.73, 32.27], [0.0, 2.97, 33.09], [2.91, 2.97, 33.09], [4.35, 4.95, 45.05], [5.81, 6.94, 45.33], [4.35, 6.93, 43.14], [5.81, 4.95, 43.18], [4.35, 4.95, 41.18], [5.81, 6.93, 41.2], [4.35, 6.93, 39.23], [5.81, 4.95, 39.21], [4.35, 4.94, 37.26], [5.8, 6.94, 37.24], [4.35, 6.98, 35.34], [5.81, 5.04, 35.13], [4.35, 0.99, 45.05], [5.81, 2.98, 45.33], [4.35, 2.97, 43.14], [5.81, 0.99, 43.18], [4.35, 0.99, 41.18], [5.81, 2.97, 41.2], [4.35, 2.97, 39.23], [5.81, 0.99, 39.21], [4.35, 1.01, 37.25], [5.81, 2.97, 37.24], [4.35, 2.98, 35.28], [5.81, 0.91, 35.13], [4.35, 8.91, 45.05], [5.81, 10.9, 45.33], [4.35, 10.89, 43.14], [5.81, 8.91, 43.18], [4.35, 8.91, 41.18], [5.81, 10.89, 41.2], [4.35, 10.9, 39.23], [5.81, 8.91, 39.21], [4.35, 8.91, 37.28], [5.81, 10.89, 37.24], [4.35, 10.85, 35.37], [5.81, 8.91, 35.05], [1.43, 4.95, 45.05], [2.89, 6.94, 45.33], [1.43, 6.93, 43.14], [2.89, 4.95, 43.18], [1.44, 4.95, 41.18], [2.89, 6.93, 41.2], [1.44, 6.93, 39.23], [2.89, 4.95, 39.21], [1.44, 4.94, 37.25], [2.9, 6.94, 37.24], [1.43, 6.98, 35.37], [2.89, 5.04, 35.13], [1.43, 0.99, 45.05], [2.89, 2.98, 45.33], [1.43, 2.97, 43.14], [2.89, 0.99, 43.18], [1.44, 0.99, 41.18], [2.89, 2.97, 41.2], [1.44, 2.97, 39.23], [2.9, 0.99, 39.21], [1.44, 1.01, 37.26], [2.9, 2.97, 37.24], [1.44, 2.97, 35.28], [2.89, 0.91, 35.13], [1.43, 8.91, 45.05], [2.89, 10.9, 45.33], [1.43, 10.89, 43.14], [2.89, 8.91, 43.18], [1.44, 8.91, 41.18], [2.89, 10.89, 41.2], [1.44, 10.9, 39.23], [2.89, 8.91, 39.21], [1.44, 8.91, 37.28], [2.89, 10.89, 37.24], [1.43, 10.85, 35.34], [2.89, 8.91, 35.05]], "relaxed_positions_A": [[0.0, 8.91, 6.51], [2.92, 8.91, 6.51], [4.37, 7.62, 7.15], [1.46, 10.2, 7.15], [4.37, 10.25, 7.17], [1.46, 7.57, 7.17], [4.37, 0.11, 8.83], [1.46, 5.83, 8.82], [4.37, 8.88, 8.89], [1.46, 8.94, 8.89], [2.9, 1.63, 9.73], [0.01, 1.63, 9.73], [2.92, 4.32, 9.73], [5.82, 4.31, 9.73], [2.94, 10.24, 9.72], [5.81, 10.24, 9.72], [2.89, 7.58, 9.71], [0.02, 7.58, 9.71], [1.46, 3.02, 10.5], [4.37, 2.92, 10.5], [1.46, 11.85, 10.66], [4.37, 5.97, 10.66], [5.83, 8.91, 11.43], [2.91, 8.91, 11.43], [1.46, 1.71, 12.15], [4.37, 4.23, 12.15], [1.46, 4.27, 12.16], [4.38, 1.67, 12.16], [4.37, 7.6, 12.25], [1.46, 10.22, 12.25], [4.37, 10.18, 12.27], [1.46, 7.64, 12.26], [0.0, 2.97, 12.99], [2.92, 2.97, 12.99], [4.37, 0.04, 13.76], [1.46, 5.9, 13.76], [4.37, 8.87, 13.93], [1.46, 8.95, 13.93], [2.89, 1.64, 14.69], [0.03, 1.64, 14.69], [2.94, 4.3, 14.69], [5.8, 4.3, 14.69], [2.94, 10.24, 14.77], [5.8, 10.24, 14.77], [2.89, 7.58, 14.77], [0.03, 7.58, 14.77], [1.46, 3.01, 15.53], [4.37, 2.93, 15.53], [1.46, 11.84, 15.7], [4.37, 5.98, 15.7], [0.0, 8.91, 16.47], [2.92, 8.91, 16.47], [1.46, 1.7, 17.19], [4.37, 4.24, 17.19], [1.46, 4.28, 17.22], [4.37, 1.66, 17.22], [4.37, 7.6, 17.29], [1.46, 10.22, 17.29], [4.37, 10.18, 17.32], [1.46, 7.64, 17.32], [0.0, 2.97, 18.04], [2.92, 2.97, 18.04], [4.37, 0.04, 18.81], [1.46, 5.9, 18.81], [4.37, 8.87, 18.97], [1.46, 8.95, 18.97], [2.89, 1.64, 19.74], [0.03, 1.64, 19.74], [2.94, 4.3, 19.74], [5.8, 4.3, 19.74], [2.94, 10.24, 19.82], [5.8, 10.24, 19.82], [2.89, 7.58, 19.82], [0.03, 7.58, 19.82], [1.46, 3.01, 20.58], [4.37, 2.93, 20.58], [1.46, 11.84, 20.74], [4.37, 5.98, 20.74], [0.0, 8.91, 21.52], [2.92, 8.91, 21.52], [1.46, 1.7, 22.24], [4.37, 4.24, 22.24], [1.46, 4.28, 22.27], [4.37, 1.66, 22.27], [4.37, 7.6, 22.34], [1.46, 10.22, 22.34], [4.37, 10.18, 22.37], [1.46, 7.64, 22.37], [0.0, 2.97, 23.09], [2.92, 2.97, 23.09], [4.37, 0.04, 23.86], [1.46, 5.9, 23.86], [4.37, 8.87, 24.02], [1.46, 8.95, 24.02], [2.89, 1.64, 24.79], [0.03, 1.64, 24.79], [2.94, 4.3, 24.79], [5.8, 4.3, 24.79], [2.94, 10.24, 24.87], [5.8, 10.24, 24.87], [2.89, 7.58, 24.87], [0.03, 7.58, 24.87], [1.46, 3.01, 25.63], [4.37, 2.93, 25.63], [1.46, 11.84, 25.79], [4.37, 5.98, 25.79], [0.0, 8.91, 26.56], [2.92, 8.91, 26.56], [1.46, 1.7, 27.26], [4.37, 4.24, 27.26], [1.46, 4.28, 27.3], [4.37, 1.66, 27.3], [4.37, 7.63, 27.39], [1.46, 10.19, 27.39], [4.37, 10.15, 27.43], [1.46, 7.67, 27.43], [5.83, 2.97, 28.11], [2.91, 2.97, 28.11], [4.37, 0.03, 28.92], [1.46, 5.91, 28.92], [4.37, 8.87, 29.1], [1.46, 8.95, 29.1], [2.88, 1.63, 29.8], [0.03, 1.63, 29.8], [2.94, 4.31, 29.79], [5.8, 4.31, 29.79], [2.92, 10.24, 29.84], [5.83, 10.24, 29.84], [2.91, 7.58, 29.84], [0.0, 7.58, 29.84], [1.46, 3.0, 30.62], [4.37, 2.94, 30.62], [1.46, 11.75, 30.86], [4.37, 6.07, 30.86], [1.45, 1.71, 32.25], [4.37, 4.23, 32.25], [1.45, 4.19, 32.3], [4.37, 1.75, 32.3], [-0.0, 2.97, 33.11], [2.91, 2.97, 33.11], [4.35, 4.95, 45.14], [5.81, 6.93, 45.42], [4.35, 6.93, 43.23], [5.81, 4.95, 43.27], [4.36, 4.95, 41.27], [5.81, 6.93, 41.29], [4.36, 6.93, 39.3], [5.81, 4.95, 39.29], [4.36, 4.93, 37.33], [5.81, 6.94, 37.3], [4.36, 6.98, 35.42], [5.81, 5.03, 35.21], [4.35, 0.99, 45.14], [5.81, 2.97, 45.42], [4.35, 2.97, 43.23], [5.81, 0.99, 43.27], [4.36, 0.99, 41.27], [5.81, 2.97, 41.29], [4.36, 2.97, 39.3], [5.81, 0.99, 39.29], [4.36, 1.01, 37.33], [5.81, 2.97, 37.29], [4.36, 2.98, 35.31], [5.82, 0.91, 35.21], [4.35, 8.91, 45.14], [5.81, 10.89, 45.42], [4.35, 10.89, 43.23], [5.81, 8.91, 43.27], [4.36, 8.91, 41.27], [5.81, 10.89, 41.29], [4.36, 10.9, 39.3], [5.81, 8.91, 39.29], [4.36, 8.91, 37.34], [5.82, 10.88, 37.3], [4.36, 10.85, 35.42], [5.81, 8.91, 35.1], [1.44, 4.95, 45.14], [2.9, 6.93, 45.42], [1.44, 6.93, 43.23], [2.9, 4.95, 43.27], [1.44, 4.95, 41.27], [2.9, 6.93, 41.29], [1.44, 6.93, 39.3], [2.9, 4.95, 39.29], [1.44, 4.93, 37.33], [2.9, 6.94, 37.3], [1.44, 6.97, 35.42], [2.9, 5.03, 35.21], [1.44, 0.99, 45.14], [2.9, 2.97, 45.42], [1.44, 2.97, 43.23], [2.9, 0.99, 43.27], [1.44, 0.99, 41.27], [2.9, 2.97, 41.29], [1.44, 2.97, 39.3], [2.9, 0.99, 39.29], [1.44, 1.01, 37.33], [2.9, 2.97, 37.29], [1.44, 2.97, 35.31], [2.89, 0.91, 35.21], [1.44, 8.91, 45.14], [2.9, 10.89, 45.42], [1.44, 10.89, 43.23], [2.9, 8.91, 43.27], [1.44, 8.91, 41.27], [2.9, 10.89, 41.29], [1.44, 10.9, 39.3], [2.9, 8.91, 39.29], [1.44, 8.91, 37.34], [2.9, 10.88, 37.3], [1.44, 10.85, 35.42], [2.9, 8.91, 35.1]], "largest_force_eV_per_A": 0.037}, "notes_on_the_results": {"warnings": ["The slab of CaNb₂O₄ carries a field, by which its levels are put 0.47 eV higher at the interface than in its middle. The values are less sure for that.", "Alone, the slab of CaNb₂O₄ has states deep in its gap, as a face that isn't fully reconstructed does. Its bare levels, the dipole and the work may therefore be far from a real surface's, and so may the line-up where the crystals hardly bond."]}, "run_times": ["structure search with the learned potential PET-MAD and D3 (212 atoms): 380 s on 16 vCPUs (AMD EPYC).", "r²SCAN+rVV10 potentials and edges of a bulk crystal in our DFT code (28 atoms): 12 s on 16 vCPUs (Intel Xeon).", "HSE06 band edges of a bulk crystal in our DFT code (28 atoms): 9 s on 60 vCPUs (AMD EPYC).", "r²SCAN+rVV10 relaxation of a slab in our DFT code, 5 runs (72 to 212 atoms): 47 to 1,318 s each on 16 vCPUs (AMD EPYC).", "r²SCAN+rVV10 single point of a slab in our DFT code, 2 runs (212 atoms): 424 to 473 s each on 60 vCPUs (AMD EPYC, Intel Xeon).", "r²SCAN+rVV10 single point of a slab in our DFT code, 3 runs (72 to 140 atoms): 174 to 642 s each on 16 vCPUs (AMD EPYC, Intel Xeon)."]}